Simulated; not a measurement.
{"formula": "GdSeAt", "space_group": "Pmmn", "property": "altermagnetism and spin splitting", "method": {"name": "r²SCAN+rVV10", "program": "dft", "known_error": "Its classing of a given order agreed with a second analysis for all 137 antiferromagnets in our tests, so it is as sure as the calculated order and structure."}, "notes": ["In the calculated order, spins are opposed in half of the Gd–Gd pairs at 4.23 Å and in all at 4.32 Å. The real crystal's pattern can be another.", "The values leave out spin–orbit coupling.", "The remaining notes are on the crystal's structure and ground state.", "Nearly all the compounds of At from which the hull is built are copies of like elements' compounds, so a missing competing phase is likelier than usual.", "Spin–orbit coupling, left out unless a result names it, is strong in At. In our r²SCAN tests it raised four astatides' formation energies by 0.2 eV per At atom, lowered KAtF₄'s by as much, and narrowed the astatides' gaps by up to 0.9 eV.", "The gap in r²SCAN+rVV10 is typically 20 to 30% too narrow, by our tests.", "With spin–orbit coupling a gap in r²SCAN+rVV10 is usually too narrow, so it needn't be nearer the real one than the gap without.", "r²SCAN+rVV10 can choose the wrong magnetic order, or give one to a crystal that really has none."], "values": {"is_altermagnet": false, "largest_spin_moment_within_a_sphere_μB": 6.99}, "structure": {"origin_choice": 2, "cell": {"a": 4.317, "b": 5.673, "c": 9.204}, "sites": [["Gd", "2a", 0.25, 0.25, 0.1235], ["Se", "2b", 0.25, 0.75, 0.0845], ["At", "2b", 0.25, 0.75, 0.6271]], "relaxed_in": "r²SCAN+rVV10", "starting_structure": "a guess, made by putting other elements into another crystal's structure, with its cell estimated from like compounds, by learned potentials and a fit to DFT's volumes"}, "ground_state": {"method": "r²SCAN+rVV10", "program": "dft", "energy_above_hull_meV_per_atom": 7, "magnetic_order": "antiferromagnetic"}, "notes_on_the_results": {"notes": ["It isn't an altermagnet, since a translation takes one spin's atoms to the other's, which makes the two spins' bands the same at every k-point. None of the orders that were searched is one."]}}